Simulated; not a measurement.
{"series": "Cu clusters on hydroxylated α-Al₂O₃(0001), with 15.3 bridging OH per nm²", "what_changes": "the number of atoms", "about": "These values are gathered from the members' own records, and the series may have further members that aren't given here. A pair of members is compared in the methods that have both. The methods disagree on it if two put it in opposite orders, each by more than any stated margin, and it's otherwise too close to tell if one is within that margin. Signs are counted likewise. A percentage is null where the mean size is within the margin. Agreement between methods doesn't show that they're right.", "quantities": [{"quantity": "heaped less flat, for the whole cluster (positive if flat is lower), in eV", "methods_and_checks": ["Slab DFT in our DFT code, on the lowest flat and heaped clusters that a search with learned potentials and DFT found. Each semilocal method relaxed those, and any hybrid's or VASP's values are single points. A positive binding is a gain. One that breaks or much stretches a bond of the slab counts as reacted, and is used only where no other was found, or where most clusters react. A cluster is heaped if an atom sits on top of others, or stands over 1.2 Å above one and clearly further from the slab, so an upright one counts. Any other is called flat, and can be tilted, puckered or even three-dimensional. Either may be a saddle. This method missed our own marks against measurements. In r²SCAN+rVV10, dimers' binding on metals had a median error of 47% (0.09 eV; always guessing the measured median gives 34%), too strong in 6 of 14, with the right sign in 10 of 11 changes over 0.1 eV. Lone atoms' binding, nearly all on metals, had a median error of 26% (0.53 eV; always guessing the measured median gives 15%), too strong in 21 of 26, with the right sign in 48 of 62 changes over 0.1 eV. Whether the flat cluster of six is the lower gave the observed wetting in 50 of 59 pairs, and wrongly said 'wets' in 9 and 'does not wet' in 0, while guessing that metals alone are wetted gets 50. No nitride, silica or passivated face was among these. The search can miss a form's lowest cluster, and the slab, its mesh or a sheet's cell can be too small. A search of twice the effort from another seed, on 25 random pairs whose surface mostly stays intact, ended over 0.1 eV lower for 8 of 129 structures and as much higher for 1 (by at most 1.2 eV, or 11% of that one's binding against free atoms). It found 6 forms that the first hadn't, and missed 3. With a denser mesh (and a metal one layer thicker) or a wider sheet, the binding per atom of 12 clusters of four against free atoms moved by at most 0.09 eV (2%). Heaped less flat moved by at most 0.11 eV (10% of its mean size), but for one case whose new search missed the lowest heap, by 2.0 eV."], "members": [{"member": "2 atoms", "note": "In PBEsol its lone adatom is another, from a wider search. Its own record lists doubts.", "r²SCAN+rVV10": -0.93, "HSE06+D3(BJ)": -0.9}, {"member": "4 atoms", "note": "Its flat form's atoms differ in height by 1.2 Å, so that form isn't a level layer. In PBEsol its lone adatom is another, from a wider search. Its own record lists doubts.", "r²SCAN+rVV10": -1.05, "PBEsol": -1.04, "rev-vdW-DF2": -0.89, "HSE06+D3(BJ)": -0.83}], "agreement": {"margin": 0.05, "all methods": {"on_each_member's_sign": {"agree": 2, "disagree": 0}, "on_each_pair's_order": {"agree": 0, "disagree": 1}}, "HSE06+D3(BJ) against r²SCAN+rVV10": {"on_each_member's_sign": {"agree": 2, "disagree": 0}, "on_each_pair's_order": {"agree": 0, "disagree": 1}, "mean_difference": 0.125, "mean_absolute_difference_as_percent_of_the_mean_size": 12.6, "mean_absolute_difference_in_changes_between_members_as_percent_of_their_mean_size": 158.3}}}, {"quantity": "binding of the last atom, against a lone adatom, in eV", "methods_and_checks": ["Slab DFT in our DFT code, on the lowest flat and heaped clusters that a search with learned potentials and DFT found. Each semilocal method relaxed those, and any hybrid's or VASP's values are single points. A positive binding is a gain. One that breaks or much stretches a bond of the slab counts as reacted, and is used only where no other was found, or where most clusters react. A cluster is heaped if an atom sits on top of others, or stands over 1.2 Å above one and clearly further from the slab, so an upright one counts. Any other is called flat, and can be tilted, puckered or even three-dimensional. Either may be a saddle. This method missed our own marks against measurements. In r²SCAN+rVV10, dimers' binding on metals had a median error of 47% (0.09 eV; always guessing the measured median gives 34%), too strong in 6 of 14, with the right sign in 10 of 11 changes over 0.1 eV. Lone atoms' binding, nearly all on metals, had a median error of 26% (0.53 eV; always guessing the measured median gives 15%), too strong in 21 of 26, with the right sign in 48 of 62 changes over 0.1 eV. Whether the flat cluster of six is the lower gave the observed wetting in 50 of 59 pairs, and wrongly said 'wets' in 9 and 'does not wet' in 0, while guessing that metals alone are wetted gets 50. No nitride, silica or passivated face was among these. The search can miss a form's lowest cluster, and the slab, its mesh or a sheet's cell can be too small. A search of twice the effort from another seed, on 25 random pairs whose surface mostly stays intact, ended over 0.1 eV lower for 8 of 129 structures and as much higher for 1 (by at most 1.2 eV, or 11% of that one's binding against free atoms). It found 6 forms that the first hadn't, and missed 3. With a denser mesh (and a metal one layer thicker) or a wider sheet, the binding per atom of 12 clusters of four against free atoms moved by at most 0.09 eV (2%). Heaped less flat moved by at most 0.11 eV (10% of its mean size), but for one case whose new search missed the lowest heap, by 2.0 eV."], "members": [{"member": "2 atoms", "note": "In PBEsol its lone adatom is another, from a wider search. Its own record lists doubts.", "r²SCAN+rVV10": 1.69, "PBEsol": 1.89, "rev-vdW-DF2": 1.87, "HSE06+D3(BJ)": 1.73}, {"member": "3 atoms", "note": "In PBEsol its lone adatom is another, from a wider search. Its own record lists doubts.", "r²SCAN+rVV10": 1.01, "PBEsol": 1.04, "rev-vdW-DF2": 0.9}, {"member": "4 atoms", "note": "Its flat form's atoms differ in height by 1.2 Å, so that form isn't a level layer. In PBEsol its lone adatom is another, from a wider search. Its own record lists doubts.", "r²SCAN+rVV10": 1.91, "PBEsol": 2.07, "rev-vdW-DF2": 1.89}, {"member": "5 atoms", "note": "In PBEsol its lone adatom is another, from a wider search. Its own record lists doubts.", "r²SCAN+rVV10": 1.62, "PBEsol": 1.64, "rev-vdW-DF2": 1.35}, {"member": "6 atoms", "note": "In PBEsol its lone adatom is another, from a wider search. Its own record lists doubts.", "r²SCAN+rVV10": 2.43, "PBEsol": 2.49, "rev-vdW-DF2": 2.32}], "agreement": {"margin": 0.05, "all methods": {"on_each_member's_sign": {"agree": 5, "disagree": 0}, "on_each_pair's_order": {"agree": 9, "disagree": 0, "too_close_to_tell": 1}}, "PBEsol against r²SCAN+rVV10": {"on_each_member's_sign": {"agree": 5, "disagree": 0}, "on_each_pair's_order": {"agree": 10, "disagree": 0}, "mean_difference": 0.094, "mean_absolute_difference_as_percent_of_the_mean_size": 5.4, "mean_absolute_difference_in_changes_between_members_as_percent_of_their_mean_size": 15.7}, "rev-vdW-DF2 against r²SCAN+rVV10": {"on_each_member's_sign": {"agree": 5, "disagree": 0}, "on_each_pair's_order": {"agree": 9, "disagree": 0, "too_close_to_tell": 1}, "mean_difference": -0.066, "mean_absolute_difference_as_percent_of_the_mean_size": 8.0, "mean_absolute_difference_in_changes_between_members_as_percent_of_their_mean_size": 31.6}}}, {"quantity": "energy per atom over the bulk metal, in eV", "methods_and_checks": ["Slab DFT in our DFT code, on the lowest flat and heaped clusters that a search with learned potentials and DFT found. Each semilocal method relaxed those, and any hybrid's or VASP's values are single points. A positive binding is a gain. One that breaks or much stretches a bond of the slab counts as reacted, and is used only where no other was found, or where most clusters react. A cluster is heaped if an atom sits on top of others, or stands over 1.2 Å above one and clearly further from the slab, so an upright one counts. Any other is called flat, and can be tilted, puckered or even three-dimensional. Either may be a saddle. This method missed our own marks against measurements. In r²SCAN+rVV10, dimers' binding on metals had a median error of 47% (0.09 eV; always guessing the measured median gives 34%), too strong in 6 of 14, with the right sign in 10 of 11 changes over 0.1 eV. Lone atoms' binding, nearly all on metals, had a median error of 26% (0.53 eV; always guessing the measured median gives 15%), too strong in 21 of 26, with the right sign in 48 of 62 changes over 0.1 eV. Whether the flat cluster of six is the lower gave the observed wetting in 50 of 59 pairs, and wrongly said 'wets' in 9 and 'does not wet' in 0, while guessing that metals alone are wetted gets 50. No nitride, silica or passivated face was among these. The search can miss a form's lowest cluster, and the slab, its mesh or a sheet's cell can be too small. A search of twice the effort from another seed, on 25 random pairs whose surface mostly stays intact, ended over 0.1 eV lower for 8 of 129 structures and as much higher for 1 (by at most 1.2 eV, or 11% of that one's binding against free atoms). It found 6 forms that the first hadn't, and missed 3. With a denser mesh (and a metal one layer thicker) or a wider sheet, the binding per atom of 12 clusters of four against free atoms moved by at most 0.09 eV (2%). Heaped less flat moved by at most 0.11 eV (10% of its mean size), but for one case whose new search missed the lowest heap, by 2.0 eV."], "members": [{"member": "2 atoms", "note": "In PBEsol its lone adatom is another, from a wider search. Its own record lists doubts.", "r²SCAN+rVV10": 2.19, "PBEsol": 2.14, "rev-vdW-DF2": 1.82}, {"member": "3 atoms", "note": "In PBEsol its lone adatom is another, from a wider search. Its own record lists doubts.", "r²SCAN+rVV10": 2.13, "PBEsol": 2.11, "rev-vdW-DF2": 1.83}, {"member": "4 atoms", "note": "Its flat form's atoms differ in height by 1.2 Å, so that form isn't a level layer. In PBEsol its lone adatom is another, from a wider search. Its own record lists doubts.", "r²SCAN+rVV10": 1.88, "PBEsol": 1.83, "rev-vdW-DF2": 1.59}, {"member": "5 atoms", "note": "In PBEsol its lone adatom is another, from a wider search. Its own record lists doubts.", "r²SCAN+rVV10": 1.79, "PBEsol": 1.75, "rev-vdW-DF2": 1.55}, {"member": "6 atoms", "note": "In PBEsol its lone adatom is another, from a wider search. Its own record lists doubts.", "r²SCAN+rVV10": 1.59, "PBEsol": 1.56, "rev-vdW-DF2": 1.36}], "agreement": {"margin": 0.04, "all methods": {"on_each_member's_sign": {"agree": 5, "disagree": 0}, "on_each_pair's_order": {"agree": 8, "disagree": 0, "too_close_to_tell": 2}}, "PBEsol against r²SCAN+rVV10": {"on_each_member's_sign": {"agree": 5, "disagree": 0}, "on_each_pair's_order": {"agree": 9, "disagree": 0, "too_close_to_tell": 1}, "mean_difference": -0.038, "mean_absolute_difference_as_percent_of_the_mean_size": 2.0, "mean_absolute_difference_in_changes_between_members_as_percent_of_their_mean_size": 5.2}, "rev-vdW-DF2 against r²SCAN+rVV10": {"on_each_member's_sign": {"agree": 5, "disagree": 0}, "on_each_pair's_order": {"agree": 8, "disagree": 0, "too_close_to_tell": 2}, "mean_difference": -0.286, "mean_absolute_difference_as_percent_of_the_mean_size": 14.9, "mean_absolute_difference_in_changes_between_members_as_percent_of_their_mean_size": 22.1}}}]}